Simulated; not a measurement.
{"property": "how strain changes a point defect's energies", "host": "wurtzite GaN", "formula": "GaN", "defect": "F on a site of N paired with P on a site of N", "symbol": "F_N–P_N", "method": "Plane-wave PAW DFT, in a supercell of 156 sites with one k-point away from Γ, Gaussian smearing of 0.01 eV and no symmetry, at 0 K and without vibrations, dispersion or spin–orbit coupling. Each charge starts from its own lowest site, structure and spin, which a search of many sites, rebonded shapes and random moves had found in r²SCAN and HSE06, without strain and with an older build. HSE06 relaxed the atoms to 0.005 eV/Å without strain, and to 0.01 at each strain of the series. DD-r²SCAN and r²SCAN each moved the atoms again, without strain. Each method has its own lattice and elastic constants, and its cutoff's middle is 510 eV in HSE06, 570 eV in DD-r²SCAN and 570 eV in r²SCAN. DD-r²SCAN is a dielectric-dependent global hybrid on r²SCAN, whose 18.4% of exact exchange is the inverse of r²SCAN's optical permittivity. G₀W₀ gives only the slope of the host's gap, on r²SCAN's orbitals and lattice and among 6×6×2 k-points, and warned that its gap or screening isn't converged. Each relaxed cell was searched for lower electronic states. A strained one starts from the unstrained structure and magnetic order, so another form may come lower under strain. Dipoles come from the stress less the perfect supercell's, averaged over the defect's own symmetry. Charged formation energies have Kumagai and Oba's correction, with r²SCAN's static permittivity and its slope in the strain. Their dipoles take the band edge's own slope, in place of the program's estimated offset.", "known_error": "Against measurements, and as a share of their mean size, HSE06 missed the volumes of 12 dopants in Si, Ge, GaAs and diamond by 20% on average, the pressure shifts of 16 levels in Si, Ge, GaAs and InP by 19%, and the traceless dipoles of 6 defects in Si and diamond by 26%, with every clear sign right. Most of those levels' shifts are largely the band's own. No other host was checked, and so no oxide or nitride.", "definitions": "Strain and stress are positive in tension. The conventional cell's a lies along x and its b in the plane of x and y, and tensors are listed as xx, yy, zz, yz, xz and xy. The elastic dipole is minus the formation energy's slope in the strain, with the atoms' chemical potentials fixed. The relaxation volume is that energy's slope in the pressure, where 1 Å³ is 6.24 meV/GPa. It's the crystal's change of volume at a fixed number of sites. An atom's listed neighbours are only its nearest, and may leave out bonds that are over about a tenth longer. A charged defect's values depend on where its electrons go, and have the Fermi level tied to the valence band's top unless they name the conduction band. Where a strain splits either edge, dipoles and slopes take its mean, while the series takes the highest valence state and the lowest conduction one. Under biaxial strain the crystal is a film on the named plane with a free face, and under uniaxial stress a bar along the named direction with free sides, both by linear elasticity. Slopes are for the printed orientation under each equivalent plane or direction. The series takes at each sign the one that lowers the energy most, as if the defect could turn. Each charge is oriented and turned by itself, so the difference of two charges' printed slopes needn't be a level's. The values hold only for the printed form and its copies under the host's symmetry. Any form on an unlike site or along an unlike bond (basal instead of along c, or the reverse) wasn't strained, though it can lie close in energy and have slopes of the other sign.", "notes": [], "host_crystal": {"space_group": "P6_3mc", "a_b_c_Å": {"HSE06": [3.185, 3.185, 5.178], "DD-r²SCAN": [3.171, 3.171, 5.157], "r²SCAN": [3.184, 3.184, 5.184]}, "volume_per_atom_Å3": {"HSE06": 11.37, "DD-r²SCAN": 11.23, "r²SCAN": 11.38}, "bulk_modulus_GPa": {"HSE06": 199, "DD-r²SCAN": 209, "r²SCAN": 196}, "elastic_constants_in_HSE06_GPa": {"C11": 368, "C12": 134, "C13": 96, "C33": 402, "C44": 101, "C66": 117}, "band_gap_eV": {"HSE06": 3.22, "DD-r²SCAN": 3.81, "r²SCAN": 2.37}, "gap_under_pressure_meV_per_GPa": {"HSE06": 38.6, "DD-r²SCAN": 37.6, "r²SCAN": 35.7, "G₀W₀": 46.2}, "dipole_to_add_per_unit_charge_for_the_conduction_band_in_HSE06_eV": [5.9, 5.9, 11.2, 0.0, 0.0, 0.0]}, "states": [{"charge": 2, "net_spin_μB": 0, "structure_in_HSE06": {"point_group_within_0.1_Å": "m", "in_words": "One F has 4 Ga at 2.17 to 2.24 Å, and lies on a site of N, which in the perfect crystal has 4 neighbours at a mean 1.95 Å. One P has 4 Ga at 2.18 to 2.23 Å, and lies on a site of N, which in the perfect crystal has 4 neighbours at a mean 1.95 Å. The host's other largest moves are Ga by 0.37 Å and Ga by 0.33 Å.", "nearest_atoms_Å": ["P 0.80 0.46 1.33", "F -0.80 -0.46 -1.33", "Ga -0.74 -0.43 -3.50", "Ga 1.09 0.63 -0.83", "Ga -0.99 -0.56 2.10", "Ga -0.75 -2.52 -0.50", "Ga 2.64 -0.54 2.09", "Ga -2.56 0.61 -0.49", "Ga 0.85 2.56 2.09"]}, "Bader_charges_and_volumes_in_HSE06": "F -0.84 e and 12.5 Å³; P -1.11 e and 21.1 Å³; the perfect host's Ga +1.69 e and 9.1 Å³; the perfect host's N -1.69 e and 13.7 Å³", "elastic_dipole_eV": {"HSE06": [28.9, 28.1, 20.8, -1.0, -1.8, 0.7], "DD-r²SCAN": [29.6, 28.8, 21.1, -1.0, -1.8, 0.7], "r²SCAN": [28.9, 28.2, 20.5, -1.0, -1.7, 0.7]}, "relaxation_volume_Å3": {"HSE06": 20.9, "DD-r²SCAN": 20.3, "r²SCAN": 21.1}, "relaxation_volume_with_the_Fermi_level_at_the_conduction_band_Å3": {"HSE06": 33.2, "DD-r²SCAN": 32.4, "r²SCAN": 32.5}, "slopes_of_the_formation_energy": {"meV_per_%_of_biaxial_strain": {"(0 0 1)": {"HSE06": -470, "DD-r²SCAN": -481, "r²SCAN": -474}}, "meV_per_%_of_strain_under_uniaxial_stress": {"[1 0 0], [1 1 0]": {"HSE06": -165, "DD-r²SCAN": -167, "r²SCAN": -165}, "[0 1 0]": {"HSE06": -150, "DD-r²SCAN": -151, "r²SCAN": -150}}}}, {"charge": 0, "net_spin_μB": 0, "structure_in_HSE06": {"point_group_within_0.1_Å": "1", "in_words": "One P has 4 Ga at 2.22 to 2.28 Å, and lies 0.27 Å from a site of N, which in the perfect crystal has 4 neighbours at a mean 1.95 Å. One F has 2 Ga at 1.91 to 1.92 Å, and lies 0.85 Å from a site of N, which in the perfect crystal has 4 neighbours at a mean 1.95 Å. The host's other largest moves are Ga by 0.59 Å, Ga by 0.37 Å and Ga by 0.31 Å.", "nearest_atoms_Å": ["F 1.55 -0.37 -0.27", "P -1.55 0.37 0.27", "Ga 1.38 -1.84 0.93", "Ga 1.38 0.24 -2.08", "Ga -1.78 -1.73 0.94", "Ga -1.79 0.30 -1.95", "Ga -3.48 1.30 0.93", "Ga 0.30 1.46 1.05"]}, "Bader_charges_and_volumes_in_HSE06": "P -1.12 e and 21.4 Å³; F -0.86 e and 10.8 Å³", "elastic_dipole_eV": {"HSE06": [14.0, 30.1, 29.6, 2.7, 1.3, 1.3], "DD-r²SCAN": [14.1, 30.9, 30.5, 2.9, 1.4, 1.3], "r²SCAN": [13.4, 29.5, 29.1, 2.6, 1.3, 1.2]}, "relaxation_volume_Å3": {"HSE06": 19.8, "DD-r²SCAN": 19.3, "r²SCAN": 19.6}, "slopes_of_the_formation_energy": {"meV_per_%_of_biaxial_strain": {"(0 0 1)": {"HSE06": -299, "DD-r²SCAN": -303, "r²SCAN": -292}}, "meV_per_%_of_strain_under_uniaxial_stress": {"[1 0 0]": {"HSE06": 5, "DD-r²SCAN": 10, "r²SCAN": 8}, "[1 1 0]": {"HSE06": -169, "DD-r²SCAN": -173, "r²SCAN": -165}, "[0 1 0]": {"HSE06": -140, "DD-r²SCAN": -143, "r²SCAN": -139}}}}], "levels": [{"transition": "(+2/0)", "notes": ["These charges' lowest forms are different centres, on unlike sites, along unlike axes or with their parts exchanged. So this level and its shifts hold only if the defect can move from one to the other."], "above_the_valence_band_eV": {"HSE06": 2.29, "DD-r²SCAN": 2.51, "r²SCAN": 1.7}, "growth_of_its_distance_from_the_valence_band_meV_per_GPa": {"HSE06": -3, "DD-r²SCAN": -3, "r²SCAN": -5}, "growth_of_its_distance_from_the_conduction_band_meV_per_GPa": {"HSE06": 42, "DD-r²SCAN": 41, "r²SCAN": 40}}], "agreement_of_the_methods": "Each of the defect's volumes and slopes has 3 methods. Of the 12 that aren't close to zero, they agree on every sign, and their range is a median 3% of the largest size. They agree on the order of the charges' volumes.", "series_in_HSE06": {"hydrostatic_pressure": {"volume_change_%": [-1.5, 0.0, 1.5], "pressure_GPa": [3.09, 0.0, -2.88], "band_gap_eV": [3.341, 3.225, 3.11], "charge_+2": {"change_in_formation_energy_meV": [390, 0, -384], "the_same_at_the_conduction_band_meV": [622, 0, -614], "mean_distance_from_F_to_its_4_nearest_Ga_Å": [2.196, 2.213, 2.23], "mean_distance_from_P_to_its_4_nearest_Ga_Å": [2.202, 2.211, 2.221]}, "charge_0": {"change_in_formation_energy_meV": [372, 0, -366], "mean_distance_from_P_to_its_4_nearest_Ga_Å": [2.236, 2.246, 2.257], "mean_distance_from_F_to_its_2_nearest_Ga_Å": [1.907, 1.914, 1.922]}, "(+2/0)_between_different_centres_above_the_valence_band_eV": [2.28, 2.289, 2.298]}, "biaxial_strain_on_(0 0 1)": {"strain_%": [-2.0, -1.0, 0.0, 1.0, 2.0], "stress_GPa": [-9.77, -4.71, 0.0, 4.37, 8.4], "volume_change_per_unit_strain": 1.52, "band_gap_eV": [3.321, 3.282, 3.225, 3.094, 2.944], "rise_of_the_valence_top_beyond_its_mean_slope_meV": [15, 4, 0, 62, 137], "charge_+2": {"change_in_formation_energy_meV": [954, 474, 0, -350, -681], "the_same_at_the_conduction_band_meV": [1146, 588, 0, -612, -1243], "mean_distance_from_F_to_its_4_nearest_Ga_Å": [2.177, 2.195, 2.213, 2.233, 2.255], "mean_distance_from_P_to_its_4_nearest_Ga_Å": [2.191, 2.201, 2.211, 2.222, 2.234]}, "charge_0": {"change_in_formation_energy_meV": [559, 290, 0, -305, -622], "mean_distance_from_P_to_its_4_nearest_Ga_Å": [2.223, 2.235, 2.246, 2.258, 2.271], "mean_distance_from_F_to_its_2_nearest_Ga_Å": [1.908, 1.911, 1.914, 1.919, 1.923]}, "(+2/0)_between_different_centres_above_the_valence_band_eV": [2.092, 2.198, 2.289, 2.312, 2.319]}, "uniaxial_stress_along_[1 0 0]_unless_another_is_named": {"strain_%": [-1.0, 0.0, 1.0], "stress_GPa": [-3.15, 0.0, 3.02], "volume_change_per_unit_strain": 0.52, "band_gap_eV": [3.206, 3.225, 3.166], "rise_of_the_valence_top_beyond_its_mean_slope_meV": [39, 0, 36], "charge_+2": {"direction": ["[0 1 0]", null, "[1 0 0]"], "change_in_formation_energy_meV": [224, 0, -98], "the_same_at_the_conduction_band_meV": [186, 0, -216], "mean_distance_from_F_to_its_4_nearest_Ga_Å": [2.207, 2.213, 2.22], "mean_distance_from_P_to_its_4_nearest_Ga_Å": [2.208, 2.211, 2.215]}, "charge_0": {"direction": ["[1 0 0]", null, "[1 1 0]"], "change_in_formation_energy_meV": [-7, 0, -172], "mean_distance_from_P_to_its_4_nearest_Ga_Å": [2.242, 2.246, 2.252], "mean_distance_from_F_to_its_2_nearest_Ga_Å": [1.914, 1.914, 1.915]}, "(+2/0)_between_different_centres_above_the_valence_band_eV": [2.174, 2.289, 2.252]}}, "run_times": ["HSE06 relaxation and search for lower states of the perfect supercell, in the DFT code (156 atoms): 30 s on one H200.", "HSE06 relaxation and search for lower states, in the DFT code, 2 runs (156 atoms): 34 to 35 s each on one H200.", "HSE06 relaxations and searches for lower states under strain of the perfect supercell, in the DFT code, 4 runs (156 atoms): 46 to 88 s each on one H200.", "HSE06 relaxations and searches for lower states under strain, in the DFT code, 2 runs (156 atoms): 178 to 224 s each on one H200.", "HSE06 relaxations and searches for lower states under strain of the perfect supercell, in the DFT code (156 atoms): 52 s on one H100.", "DD-r²SCAN relaxation and search for lower states of the perfect supercell, in the DFT code (156 atoms): 40 s on one H200.", "DD-r²SCAN relaxation and search for lower states, in the DFT code, 2 runs (156 atoms): 40 to 43 s each on one H200.", "r²SCAN relaxation and search for lower states of the perfect supercell, in the DFT code (156 atoms): 181 s on 8 vCPUs (AMD EPYC).", "r²SCAN relaxation and search for lower states, in the DFT code, 2 runs (156 atoms): 184 to 226 s each on 8 vCPUs (Intel Xeon)."]}